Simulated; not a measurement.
{"material": "Pm-3m LaMg(110) on P6₃/mmc YCuO₂(11-20)", "family": "metals on semiconductors and insulators", "design": {"substrate": "YCuO2", "film": "LaMg", "fit": 1}, "method": "One abrupt interface between two stoichiometric slabs in vacuum, at 0 K, with the film strained to the substrate. Indices are on the axes of each space group's standard setting. Each crystal was relaxed beforehand in r²SCAN+rVV10 in VASP. The learned potential PET-MAD ranked its faces and endings, and with D3 chose the arrangement, and but for magnetic metals and some other magnets set the film's thinning and inner displacements and each slab's far face, which DFT holds as they are. r²SCAN+rVV10 in our DFT code (PAW, 480 eV, dipole correction) relaxed up to 6 Å on each side of the interface, and the same atoms of each slab alone, for up to three pairs of endings. The values are those of the pair with the highest work of separation less the cost of its two cuts, which is the potential's less what the bare slabs gain in DFT. Band edges are those of the unstrained bulk crystals in HSE06, plus any spin–orbit shift from r²SCAN in VASP, lined up by the atoms' potentials in each slab's middle, and followed to the interface along any field there.", "check_against_measurements": {"summary": "The barriers were compared with published measurements on 249 pairs, whatever face was measured and with a pair's two barriers related by its measured gap, and were 0.45 eV off for electrons and 0.53 for holes (root mean square), with the largest misses on wide gaps. Their differences between two substrates under one metal beat predicting none, though for electrons only narrowly without the gaps of over 5 eV, but those between two metals on one substrate didn't: they were 0.44 eV off against 0.38, though 70% of those measured at 0.2 eV or more had the right sign. The works were compared with those of 62 pairs, mostly from liquid drops on ceramics or glass and then raised by 28% (the median by which the solid metals' calculated surface energies exceed their liquids' measured surface tensions), and were 0.76 J/m² too high on average, most of all on nitrides, SiC and diamond, and their differences were worse than predicting none (1.04 against 0.54 J/m²). The dipole is unchecked. Where two metals' barriers were calculated to differ by 0.65 eV or more, the measured difference was typically a third of that, so a ranking of metals is the calculation's, and may not hold in real contacts. The 25 electron barriers that were calculated at 0.6 eV or less, with 1.5 eV or more for holes, were 0.5 eV too low on average. About a fifth of the library was added after this comparison: most of its magnets, ordered alloys and semimetals, every crystal of over 24 atoms, and those with Pr, Nd or a noble gas. Eleven electron barriers with those metals, seven of them Cr's, were then 0.77 eV off, or 0.43 without Cr on BN, which was 2.2 eV too low. Three more were stopped unfinished.", "properties": {"electron barrier": {"bar": "missed, with an error in a change of substrate of 0.63 eV, against a bar of 0.40 and 1.31 for predicting no change", "least_change_taken_as_resolved": "0.65 eV"}, "hole barrier": {"bar": "missed, with an error in a change of substrate of 0.80 eV, against a bar of 0.40 and 1.71 for predicting no change", "least_change_taken_as_resolved": "0.8 eV"}}, "failed": {"a barrier's change between two metals on one substrate": "an error of 0.44 eV, against a bar of 0.40 and 0.38 for predicting no change", "work of separation": "an error in a change of 1.04 J/m², against a bar of 0.45 and 0.54 for predicting no change"}}, "known_limit": "Against measurements of liquid metals on crystals with a gap, this method's works of separation did worse than predicting no change. They are those of ideal, clean faces, and can be many times the measured ones, above all on diamond, SiC and nitrides.", "warnings": ["Nothing tests how far the two crystals would react in time, or whether this interface could be grown. Other faces, endings or oxygen contents can give very different values."], "caution": "Some of these results are doubtful; see the notes after them.", "substrate": {"formula": "YCuO2", "space_group": "P6_3/mmc", "lattice_lengths_A": [3.519, 3.519, 11.347], "face": "(11-20)", "cells_in_the_ending": 1, "outer_planes_before_relaxing": "Y₂Cu₂O₄, Y₂Cu₂O₄ at 1.8 Å", "on_the_relaxed_bare_face": "each element's outermost atom lies at a depth of 0.0 Å for O, 0.1 Å for Y and 0.1 Å for Cu", "hse06_gap_eV": 3.93, "r2scan_rvv10_gap_without_spin_orbit_coupling_eV": 2.94, "spin_orbit_coupling_included": true, "bare_ionisation_energy_eV": 4.9, "bare_electron_affinity_eV": 0.97}, "film": {"formula": "LaMg", "space_group": "Pm-3m", "lattice_lengths_A": [3.963, 3.963, 3.963], "face": "(110)", "cells_in_the_ending": 1, "outer_planes_before_relaxing": "LaMg, LaMg at 2.8 Å", "on_the_relaxed_bare_face": "each element's outermost atom lies at a depth of 0.0 Å for Mg and 0.2 Å for La", "note": "The lattice lengths are the unstrained crystal's, and the bare levels the strained film's.", "bare_work_function_eV": 3.36}, "fit": "6 cells of LaMg(110) on 2 of YCuO₂(11-20), with [1-10] along [0001], in 138.3 Å² and 236 atoms; the film is strained by +2.5% and +1.2% in the plane and −1.2% along its normal", "values": {"electron_barrier_eV": 1.38, "hole_barrier_eV": 2.55, "work_of_separation_J_per_m2": 1.57, "shortest_distance_across_A": 2.05, "interface_dipole_eV": 1.01}, "standard_errors": {}, "definitions": {"electron_barrier_eV": "The substrate's conduction edge less the Fermi level.", "hole_barrier_eV": "The Fermi level less the substrate's valence edge.", "work_of_separation_J_per_m2": "The energy to part the interface into two relaxed slabs, with the film still strained.", "shortest_distance_across_A": "The shortest distance between an atom of the substrate and one of the film.", "interface_dipole_eV": "How far joining raises the film's levels against the substrate's, from where a common vacuum level puts them."}, "search": ["the learned potential PET-MAD, with D3's dispersion, relaxed 32 placings, and has a work of separation of 1.59 J/m² for this one", "YCuO₂ ends, before relaxing and in one cell of its face, in Y₂Cu₂O₄, Y₂Cu₂O₄ at 1.8 Å", "LaMg ends, before relaxing and in one cell of its face, in LaMg, LaMg at 2.8 Å"], "other_endings": [], "bonding": "shortest distance across 2.05 Å (Mg–O, the film's atom first); contacts within 1.17 times their covalent radii and 0.7 Å of both atoms' shortest: Mg–O 4.3 per nm² at 2.05–2.17 Å, La–O 5.8 per nm² at 2.26–2.69 Å, La–Cu 5.8 per nm² at 2.57–3.09 Å, Mg–Y 1.4 per nm² at 3.18–3.21 Å, La–Y 0.7 per nm² at 3.70 Å", "structure": {"cell_A": [[0.0, 11.347, 0.0], [-12.19, 0.0, 0.0], [0.0, 0.0, 44.8]], "symbols": "Y Y Cu Cu O O O O Y Y Cu Cu O O O O Y Y Cu Cu O O O O Y Y Cu Cu O O O O Y Y Cu Cu O O O O Y Y Cu Cu O O O O Y Y Cu Cu O O O O Y Y Cu Cu O O O O Y Y Cu Cu O O O O Y Y Cu Cu O O O O Y Y Cu Cu O O O O Y Y Cu Cu O O O O Y Y Cu Cu O O O O Y Y Cu Cu O O O O Y Y Cu Cu O O O O Y Y Cu Cu O O O O Y Y Cu Cu O O O O Y Y Cu Cu O O O O Y Y Cu Cu O O O O Y Y Cu Cu O O O O Y Y Cu Cu O O O O Y Y Cu Cu O O O O La Mg La Mg La Mg La Mg La Mg La Mg La Mg La Mg La Mg La Mg La Mg La Mg La Mg La Mg La Mg La Mg La Mg La Mg La Mg La Mg La Mg La Mg La Mg La Mg La Mg La Mg La Mg La Mg La Mg La Mg", "substrate_atoms": 176, "positions_from_the_learned_potential_A": [[-0.0, 11.34, 7.23], [-0.0, 5.68, 7.22], [-1.85, 2.83, 7.26], [-4.24, 8.5, 7.27], [-1.88, 1.04, 7.16], [-4.22, 10.29, 7.17], [-4.21, 6.71, 7.16], [-1.88, 4.62, 7.17], [-3.05, 11.35, 8.73], [-3.05, 5.67, 8.73], [-5.15, 2.84, 8.87], [-0.95, 8.51, 8.87], [-5.1, 1.04, 8.82], [-0.99, 10.31, 8.83], [-1.0, 6.71, 8.83], [-5.1, 4.64, 8.82], [-0.0, 0.0, 10.62], [-0.0, 5.67, 10.62], [-2.02, 2.84, 10.56], [-4.07, 8.51, 10.56], [-2.03, 1.02, 10.57], [-4.06, 10.32, 10.57], [-4.06, 6.69, 10.57], [-2.03, 4.65, 10.58], [-3.05, 0.0, 12.34], [-3.05, 5.67, 12.34], [-5.08, 2.84, 12.34], [-1.02, 8.51, 12.34], [-5.08, 1.02, 12.34], [-1.02, 10.32, 12.34], [-1.02, 6.7, 12.34], [-5.08, 4.65, 12.34], [-0.0, 0.0, 14.1], [-0.0, 5.67, 14.1], [-2.03, 2.84, 14.1], [-4.06, 8.51, 14.1], [-2.03, 1.02, 14.1], [-4.06, 10.32, 14.1], [-4.06, 6.7, 14.1], [-2.03, 4.65, 14.1], [-3.05, 0.0, 15.86], [-3.05, 5.67, 15.86], [-5.08, 2.84, 15.86], [-1.02, 8.51, 15.86], [-5.08, 1.02, 15.86], [-1.02, 10.32, 15.86], [-1.02, 6.7, 15.86], [-5.08, 4.65, 15.86], [-0.0, 0.0, 17.61], [-0.0, 5.67, 17.61], [-2.03, 2.84, 17.61], [-4.06, 8.51, 17.61], [-2.03, 1.02, 17.61], [-4.06, 10.32, 17.61], [-4.06, 6.7, 17.61], [-2.03, 4.65, 17.61], [-3.05, 0.0, 19.37], [-3.05, 5.67, 19.37], [-5.08, 2.84, 19.37], [-1.02, 8.51, 19.37], [-5.08, 1.02, 19.37], [-1.02, 10.32, 19.37], [-1.02, 6.7, 19.37], [-5.08, 4.65, 19.37], [-12.18, 11.3, 21.08], [-0.02, 5.7, 21.08], [-2.0, 2.84, 21.18], [-4.06, 8.51, 21.15], [-2.01, 1.02, 21.2], [-4.04, 10.34, 21.19], [-4.08, 6.69, 21.21], [-2.05, 4.67, 21.21], [-3.02, 11.34, 22.95], [-3.07, 5.69, 22.97], [-5.14, 2.82, 23.08], [-0.97, 8.5, 23.06], [-5.07, 1.01, 22.97], [-0.98, 10.32, 22.97], [-1.02, 6.68, 22.99], [-5.1, 4.63, 22.96], [-6.06, 11.08, 24.48], [-6.19, 5.77, 24.5], [-0.77, 2.76, 24.88], [-5.59, 8.4, 24.88], [-2.07, 1.09, 24.88], [-4.08, 9.97, 24.4], [-4.13, 6.73, 24.89], [-2.09, 4.33, 24.53], [-6.1, 11.34, 7.23], [-6.1, 5.68, 7.22], [-7.94, 2.83, 7.26], [-10.33, 8.5, 7.27], [-7.98, 1.04, 7.16], [-10.32, 10.29, 7.17], [-10.31, 6.71, 7.16], [-7.97, 4.62, 7.17], [-9.14, 11.35, 8.73], [-9.14, 5.67, 8.73], [-11.25, 2.84, 8.87], [-7.04, 8.51, 8.87], [-11.2, 1.04, 8.82], [-7.09, 10.31, 8.83], [-7.09, 6.71, 8.83], [-11.2, 4.64, 8.82], [-6.1, 0.0, 10.62], [-6.1, 5.67, 10.62], [-8.12, 2.84, 10.56], [-10.16, 8.51, 10.56], [-8.13, 1.02, 10.57], [-10.16, 10.32, 10.57], [-10.16, 6.69, 10.57], [-8.13, 4.65, 10.58], [-9.14, 0.0, 12.34], [-9.14, 5.67, 12.34], [-11.17, 2.84, 12.34], [-7.11, 8.51, 12.34], [-11.17, 1.02, 12.34], [-7.11, 10.32, 12.34], [-7.11, 6.7, 12.34], [-11.17, 4.65, 12.34], [-6.09, 0.0, 14.1], [-6.09, 5.67, 14.1], [-8.13, 2.84, 14.1], [-10.16, 8.51, 14.1], [-8.13, 1.02, 14.1], [-10.16, 10.32, 14.1], [-10.16, 6.7, 14.1], [-8.13, 4.65, 14.1], [-9.14, 0.0, 15.86], [-9.14, 5.67, 15.86], [-11.17, 2.84, 15.86], [-7.11, 8.51, 15.86], [-11.17, 1.02, 15.86], [-7.11, 10.32, 15.86], [-7.11, 6.7, 15.86], [-11.17, 4.65, 15.86], [-6.09, 0.0, 17.61], [-6.09, 5.67, 17.61], [-8.13, 2.84, 17.61], [-10.16, 8.51, 17.61], [-8.13, 1.02, 17.61], [-10.16, 10.32, 17.61], [-10.16, 6.7, 17.61], [-8.13, 4.65, 17.61], [-9.14, 0.0, 19.37], [-9.14, 5.67, 19.37], [-11.17, 2.84, 19.37], [-7.11, 8.51, 19.37], [-11.17, 1.02, 19.37], [-7.11, 10.32, 19.37], [-7.11, 6.7, 19.37], [-11.17, 4.65, 19.37], [-6.08, 0.02, 21.07], [-6.1, 5.64, 21.07], [-8.16, 2.82, 21.16], [-10.05, 8.5, 21.4], [-8.14, 1.02, 21.21], [-10.13, 10.3, 21.17], [-10.16, 6.7, 21.18], [-8.17, 4.63, 21.19], [-9.1, 11.28, 22.92], [-9.17, 5.68, 22.91], [-11.23, 2.8, 22.81], [-7.3, 8.47, 23.0], [-11.1, 0.98, 22.79], [-7.09, 10.28, 22.75], [-7.14, 6.66, 22.77], [-11.15, 4.63, 22.77], [-12.14, 0.17, 24.53], [-0.04, 5.38, 24.52], [-10.57, 2.75, 25.17], [-9.53, 8.47, 24.03], [-7.99, 0.77, 24.82], [-10.37, 10.21, 24.89], [-10.45, 6.74, 24.86], [-8.1, 4.78, 24.82], [-3.24, 8.76, 37.63], [-5.27, 0.25, 37.64], [-3.24, 0.26, 34.97], [-5.27, 8.77, 34.99], [-3.24, 8.77, 32.21], [-5.27, 0.26, 32.21], [-3.16, 11.3, 29.76], [-4.93, 8.58, 29.33], [-3.06, 8.71, 25.97], [-5.07, 0.14, 27.39], [-3.24, 3.08, 37.63], [-5.27, 5.92, 37.64], [-3.24, 5.93, 34.97], [-5.27, 3.1, 34.99], [-3.24, 3.09, 32.21], [-5.27, 5.93, 32.21], [-3.32, 5.7, 29.78], [-5.31, 2.78, 29.23], [-3.38, 3.01, 25.92], [-4.63, 6.11, 27.01], [-7.3, 8.76, 37.63], [-9.33, 0.25, 37.64], [-7.3, 0.26, 34.97], [-9.33, 8.77, 34.99], [-7.3, 8.77, 32.21], [-9.33, 0.26, 32.21], [-7.44, 11.23, 29.51], [-9.6, 8.51, 29.51], [-7.29, 8.52, 27.22], [-9.27, 11.33, 26.27], [-7.3, 3.08, 37.63], [-9.33, 5.92, 37.64], [-7.3, 5.93, 34.97], [-9.33, 3.1, 34.99], [-7.3, 3.09, 32.21], [-9.33, 5.93, 32.21], [-7.26, 5.86, 29.23], [-8.92, 2.87, 29.48], [-7.7, 2.77, 25.98], [-9.37, 5.6, 26.26], [-11.37, 8.76, 37.63], [-1.21, 0.25, 37.64], [-11.37, 0.26, 34.97], [-1.2, 8.77, 34.99], [-11.37, 8.77, 32.21], [-1.21, 0.26, 32.21], [-11.38, 0.14, 29.31], [-1.21, 8.43, 29.29], [-11.17, 8.46, 26.43], [-1.74, 0.4, 26.98], [-11.37, 3.08, 37.63], [-1.21, 5.92, 37.64], [-11.37, 5.93, 34.97], [-1.2, 3.1, 34.99], [-11.37, 3.09, 32.21], [-1.21, 5.93, 32.21], [-11.24, 5.57, 29.48], [-1.76, 2.88, 29.3], [-11.43, 2.92, 27.59], [-1.43, 5.73, 27.34]], "relaxed_positions_A": [[-0.0, 11.34, 7.23], [-0.0, 5.68, 7.22], [-1.85, 2.83, 7.26], [-4.24, 8.5, 7.27], [-1.88, 1.04, 7.16], [-4.22, 10.29, 7.17], [-4.21, 6.71, 7.16], [-1.88, 4.62, 7.17], [-3.05, 11.35, 8.73], [-3.05, 5.67, 8.73], [-5.15, 2.84, 8.87], [-0.95, 8.51, 8.87], [-5.1, 1.04, 8.82], [-0.99, 10.31, 8.83], [-1.0, 6.71, 8.83], [-5.1, 4.64, 8.82], [-0.0, 0.0, 10.62], [-0.0, 5.67, 10.62], [-2.02, 2.84, 10.56], [-4.07, 8.51, 10.56], [-2.03, 1.02, 10.57], [-4.06, 10.32, 10.57], [-4.06, 6.69, 10.57], [-2.03, 4.65, 10.58], [-3.05, 0.0, 12.34], [-3.05, 5.67, 12.34], [-5.08, 2.84, 12.34], [-1.02, 8.51, 12.34], [-5.08, 1.02, 12.34], [-1.02, 10.32, 12.34], [-1.02, 6.7, 12.34], [-5.08, 4.65, 12.34], [0.0, 0.0, 14.1], [0.0, 5.67, 14.1], [-2.03, 2.84, 14.1], [-4.06, 8.51, 14.1], [-2.03, 1.02, 14.1], [-4.06, 10.32, 14.1], [-4.06, 6.7, 14.1], [-2.03, 4.65, 14.1], [-3.05, 0.0, 15.86], [-3.05, 5.67, 15.86], [-5.08, 2.84, 15.86], [-1.02, 8.51, 15.86], [-5.08, 1.02, 15.86], [-1.02, 10.32, 15.86], [-1.02, 6.7, 15.86], [-5.08, 4.65, 15.86], [0.0, 0.0, 17.61], [0.0, 5.67, 17.61], [-2.03, 2.84, 17.61], [-4.06, 8.51, 17.61], [-2.03, 1.02, 17.61], [-4.06, 10.32, 17.61], [-4.06, 6.7, 17.61], [-2.03, 4.65, 17.61], [-3.05, 0.0, 19.37], [-3.05, 5.67, 19.37], [-5.08, 2.84, 19.37], [-1.02, 8.51, 19.37], [-5.08, 1.02, 19.37], [-1.02, 10.32, 19.37], [-1.02, 6.7, 19.37], [-5.08, 4.65, 19.37], [-12.17, 11.33, 21.1], [-0.02, 5.67, 21.11], [-2.03, 2.85, 21.15], [-4.04, 8.52, 21.12], [-2.02, 1.03, 21.18], [-4.03, 10.33, 21.16], [-4.08, 6.71, 21.16], [-2.07, 4.66, 21.18], [-3.02, 11.32, 22.97], [-3.08, 5.75, 22.98], [-5.14, 2.81, 22.99], [-0.92, 8.49, 23.04], [-5.06, 1.0, 22.99], [-0.98, 10.31, 22.93], [-1.01, 6.67, 22.98], [-5.08, 4.62, 22.93], [-6.08, 11.0, 24.48], [-6.22, 5.81, 24.45], [-0.8, 2.73, 25.04], [-5.29, 8.35, 24.73], [-2.08, 1.06, 24.84], [-4.0, 9.95, 24.47], [-4.1, 6.69, 24.9], [-2.11, 4.3, 24.41], [-6.1, 11.34, 7.23], [-6.1, 5.68, 7.22], [-7.94, 2.83, 7.26], [-10.33, 8.5, 7.27], [-7.98, 1.04, 7.16], [-10.32, 10.29, 7.17], [-10.31, 6.71, 7.16], [-7.97, 4.62, 7.17], [-9.14, 11.35, 8.73], [-9.14, 5.67, 8.73], [-11.25, 2.84, 8.87], [-7.04, 8.51, 8.87], [-11.2, 1.04, 8.82], [-7.09, 10.31, 8.83], [-7.09, 6.71, 8.83], [-11.2, 4.64, 8.82], [-6.1, 0.0, 10.62], [-6.1, 5.67, 10.62], [-8.12, 2.84, 10.56], [-10.16, 8.51, 10.56], [-8.13, 1.02, 10.57], [-10.16, 10.32, 10.57], [-10.16, 6.69, 10.57], [-8.13, 4.65, 10.58], [-9.14, 0.0, 12.34], [-9.14, 5.67, 12.34], [-11.17, 2.84, 12.34], [-7.11, 8.51, 12.34], [-11.17, 1.02, 12.34], [-7.11, 10.32, 12.34], [-7.11, 6.7, 12.34], [-11.17, 4.65, 12.34], [-6.09, 0.0, 14.1], [-6.09, 5.67, 14.1], [-8.13, 2.84, 14.1], [-10.16, 8.51, 14.1], [-8.13, 1.02, 14.1], [-10.16, 10.32, 14.1], [-10.16, 6.7, 14.1], [-8.13, 4.65, 14.1], [-9.14, 0.0, 15.86], [-9.14, 5.67, 15.86], [-11.17, 2.84, 15.86], [-7.11, 8.51, 15.86], [-11.17, 1.02, 15.86], [-7.11, 10.32, 15.86], [-7.11, 6.7, 15.86], [-11.17, 4.65, 15.86], [-6.09, 0.0, 17.61], [-6.09, 5.67, 17.61], [-8.13, 2.84, 17.61], [-10.16, 8.51, 17.61], [-8.13, 1.02, 17.61], [-10.16, 10.32, 17.61], [-10.16, 6.7, 17.61], [-8.13, 4.65, 17.61], [-9.14, 0.0, 19.37], [-9.14, 5.67, 19.37], [-11.17, 2.84, 19.37], [-7.11, 8.51, 19.37], [-11.17, 1.02, 19.37], [-7.11, 10.32, 19.37], [-7.11, 6.7, 19.37], [-11.17, 4.65, 19.37], [-6.1, 0.02, 21.11], [-6.12, 5.63, 21.1], [-8.19, 2.82, 21.16], [-10.15, 8.49, 21.35], [-8.16, 1.0, 21.19], [-10.16, 10.29, 21.09], [-10.2, 6.69, 21.1], [-8.19, 4.63, 21.16], [-9.07, 11.1, 22.92], [-9.16, 5.84, 22.92], [-11.16, 2.79, 22.91], [-7.44, 8.46, 23.79], [-11.06, 0.95, 22.81], [-7.04, 10.25, 22.71], [-7.11, 6.68, 22.72], [-11.12, 4.62, 22.79], [-12.15, 0.15, 24.52], [-0.05, 5.33, 24.53], [-10.62, 2.71, 25.32], [-9.77, 8.47, 23.98], [-8.06, 0.74, 24.76], [-10.47, 10.2, 25.02], [-10.51, 6.68, 24.94], [-8.15, 4.78, 24.75], [-3.2, 8.56, 37.75], [-5.23, 0.05, 37.76], [-3.2, 0.06, 35.08], [-5.22, 8.57, 35.11], [-3.2, 8.57, 32.33], [-5.23, 0.06, 32.33], [-3.06, 11.25, 29.79], [-5.06, 8.66, 29.27], [-2.94, 8.8, 26.11], [-5.0, 0.25, 27.41], [-3.2, 2.89, 37.75], [-5.23, 5.73, 37.76], [-3.2, 5.74, 35.08], [-5.22, 2.9, 35.11], [-3.2, 2.9, 32.33], [-5.23, 5.73, 32.33], [-3.32, 5.87, 29.85], [-5.3, 2.78, 29.35], [-3.46, 3.09, 25.77], [-4.57, 6.15, 26.95], [-7.26, 8.56, 37.75], [-9.29, 0.05, 37.76], [-7.26, 0.06, 35.08], [-9.29, 8.57, 35.11], [-7.26, 8.57, 32.33], [-9.29, 0.06, 32.33], [-7.43, 11.27, 29.48], [-9.45, 8.52, 29.59], [-7.41, 8.5, 26.86], [-9.38, 11.42, 26.26], [-7.26, 2.89, 37.75], [-9.29, 5.73, 37.76], [-7.26, 5.74, 35.08], [-9.29, 2.9, 35.11], [-7.26, 2.9, 32.33], [-9.29, 5.73, 32.33], [-7.23, 5.8, 29.33], [-8.86, 2.88, 29.54], [-7.7, 2.75, 25.84], [-9.43, 5.48, 26.23], [-11.32, 8.56, 37.75], [-1.17, 0.05, 37.76], [-11.32, 0.06, 35.08], [-1.16, 8.57, 35.11], [-11.32, 8.57, 32.33], [-1.17, 0.06, 32.33], [-11.37, 0.03, 29.36], [-1.11, 8.38, 29.45], [-11.13, 8.41, 26.48], [-1.79, 0.62, 26.91], [-11.32, 2.89, 37.75], [-1.17, 5.73, 37.76], [-11.32, 5.74, 35.08], [-1.16, 2.9, 35.11], [-11.32, 2.9, 32.33], [-1.17, 5.73, 32.33], [-11.12, 5.63, 29.49], [-2.08, 2.97, 29.1], [-11.47, 2.89, 27.73], [-1.45, 5.67, 27.4]], "largest_force_eV_per_A": 0.048}, "notes_on_the_results": {"warnings": ["The joined cell has rearranged, moving an atom of Cu in YCuO₂ by 2.6 Å, and another search could end elsewhere.", "The crystals have begun to react or mix, and the values include that. These atoms have lost at least half of their shortest bonds to their own crystal, and are bonded to the other: 1 Cu of YCuO₂ (from O to La) and 2 O of YCuO₂ (from Cu to Mg)."]}, "run_times": ["structure search with the learned potential PET-MAD and D3 (236 atoms): 739 s on 16 vCPUs (AMD EPYC).", "r²SCAN+rVV10 potentials and edges of a bulk crystal in our DFT code (8 atoms): 6 s on 16 vCPUs (AMD EPYC).", "HSE06 band edges of a bulk crystal in our DFT code (8 atoms): 12 s on 16 vCPUs (AMD EPYC).", "r²SCAN+rVV10 relaxation of a slab in our DFT code, 2 runs (176 to 236 atoms): 362 to 2,637 s each on 16 vCPUs (Intel Xeon).", "r²SCAN+rVV10 single point of a slab in our DFT code, 2 runs (176 to 236 atoms): 180 to 669 s each on 60 vCPUs (AMD EPYC, Intel Xeon).", "r²SCAN+rVV10 relaxation of a slab in our DFT code (60 atoms): 431 s on 16 vCPUs (Intel Xeon).", "r²SCAN+rVV10 single point of a slab in our DFT code (60 atoms): 501 s on 16 vCPUs (Intel Xeon)."]}